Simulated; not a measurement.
{"material": "P4₂/mnm MoO₂(100) on Immm LiC(101)", "family": "metals on semiconductors and insulators", "design": {"substrate": "LiC", "film": "MoO2 P4_2/mnm", "fit": 1}, "method": "One abrupt interface between two stoichiometric slabs in vacuum, at 0 K, with the film strained to the substrate. Indices are on the axes of each space group's standard setting. Each crystal was relaxed beforehand in r²SCAN+rVV10 in VASP. The learned potential PET-MAD ranked its faces and endings, and with D3 chose the arrangement, and but for magnetic metals and some other magnets set the film's thinning and inner displacements and each slab's far face, which DFT holds as they are. r²SCAN+rVV10 in our DFT code (PAW, 480 eV, dipole correction) relaxed up to 6 Å on each side of the interface, and the same atoms of each slab alone, for up to three pairs of endings. The values are those of the pair with the highest work of separation less the cost of its two cuts, which is the potential's less what the bare slabs gain in DFT. Band edges are those of the unstrained bulk crystals in HSE06, plus any spin–orbit shift from r²SCAN in VASP, lined up by the atoms' potentials in each slab's middle, and followed to the interface along any field there.", "check_against_measurements": {"summary": "The barriers were compared with published measurements on 249 pairs, whatever face was measured and with a pair's two barriers related by its measured gap, and were 0.45 eV off for electrons and 0.53 for holes (root mean square), with the largest misses on wide gaps. Their differences between two substrates under one metal beat predicting none, though for electrons only narrowly without the gaps of over 5 eV, but those between two metals on one substrate didn't: they were 0.44 eV off against 0.38, though 70% of those measured at 0.2 eV or more had the right sign. The works were compared with those of 62 pairs, mostly from liquid drops on ceramics or glass and then raised by 28% (the median by which the solid metals' calculated surface energies exceed their liquids' measured surface tensions), and were 0.76 J/m² too high on average, most of all on nitrides, SiC and diamond, and their differences were worse than predicting none (1.04 against 0.54 J/m²). The dipole is unchecked. Where two metals' barriers were calculated to differ by 0.65 eV or more, the measured difference was typically a third of that, so a ranking of metals is the calculation's, and may not hold in real contacts. The 25 electron barriers that were calculated at 0.6 eV or less, with 1.5 eV or more for holes, were 0.5 eV too low on average. About a fifth of the library was added after this comparison: most of its magnets, ordered alloys and semimetals, every crystal of over 24 atoms, and those with Pr, Nd or a noble gas. Eleven electron barriers with those metals, seven of them Cr's, were then 0.77 eV off, or 0.43 without Cr on BN, which was 2.2 eV too low. Three more were stopped unfinished.", "properties": {"electron barrier": {"bar": "missed, with an error in a change of substrate of 0.63 eV, against a bar of 0.40 and 1.31 for predicting no change", "least_change_taken_as_resolved": "0.65 eV"}, "hole barrier": {"bar": "missed, with an error in a change of substrate of 0.80 eV, against a bar of 0.40 and 1.71 for predicting no change", "least_change_taken_as_resolved": "0.8 eV"}}, "failed": {"a barrier's change between two metals on one substrate": "an error of 0.44 eV, against a bar of 0.40 and 0.38 for predicting no change", "work of separation": "an error in a change of 1.04 J/m², against a bar of 0.45 and 0.54 for predicting no change"}}, "known_limit": "Against measurements of liquid metals on crystals with a gap, this method's works of separation did worse than predicting no change. They are those of ideal, clean faces, and can be many times the measured ones, above all on diamond, SiC and nitrides. Our DFT code often warns that a k-mesh, which is shifted off Γ, lacks the crystal's symmetry. For 107 bulk crystals with that warning, the HSE06 gaps were within 0.1 eV of VASP's. Its effect on the slabs is untested.", "warnings": ["MoO₂ is taken to have no magnetic order, and so has no spin here, whether or not r²SCAN would give it a moment.", "Nothing tests how far the two crystals would react in time, or whether this interface could be grown. Other faces, endings or oxygen contents can give very different values."], "substrate": {"formula": "LiC", "space_group": "Immm", "lattice_lengths_A": [3.582, 4.812, 5.329], "face": "(101)", "cells_in_the_ending": 1, "outer_planes_before_relaxing": "Li, C₂ at 0.7 Å, Li at 1.4 Å, Li at 3.0 Å", "on_the_relaxed_bare_face": "each element's outermost atom lies at a depth of 0.0 Å for Li and 0.5 Å for C", "hse06_gap_eV": 4.64, "r2scan_rvv10_gap_without_spin_orbit_coupling_eV": 3.68, "spin_orbit_coupling_included": false, "bare_ionisation_energy_eV": 6.39, "bare_electron_affinity_eV": 1.75}, "film": {"formula": "MoO2", "space_group": "P4_2/mnm", "lattice_lengths_A": [4.912, 4.912, 2.706], "face": "(100)", "cells_in_the_ending": 1, "outer_planes_before_relaxing": "O, Mo at 1.1 Å, O at 2.1 Å, O at 2.5 Å", "on_the_relaxed_bare_face": "each element's outermost atom lies at a depth of 0.0 Å for O and 1.3 Å for Mo", "note": "The lattice lengths are the unstrained crystal's, and the bare levels the strained film's.", "bare_work_function_eV": 5.81}, "fit": "7 cells of MoO₂(100) on 6 of LiC(101), with [013] along [010], in 92.7 Å² and 273 atoms; the film is strained by +2.5% and −2.8% in the plane and +0.2% along its normal", "values": {"electron_barrier_eV": 3.66, "hole_barrier_eV": 0.99, "work_of_separation_J_per_m2": 0.35, "shortest_distance_across_A": 1.99, "interface_dipole_eV": 0.41}, "standard_errors": {}, "definitions": {"electron_barrier_eV": "The substrate's conduction edge less the Fermi level.", "hole_barrier_eV": "The Fermi level less the substrate's valence edge.", "work_of_separation_J_per_m2": "The energy to part the interface into two relaxed slabs, with the film still strained.", "shortest_distance_across_A": "The shortest distance between an atom of the substrate and one of the film.", "interface_dipole_eV": "How far joining raises the film's levels against the substrate's, from where a common vacuum level puts them."}, "search": ["the learned potential PET-MAD, with D3's dispersion, relaxed 32 placings, and has a work of separation of 0.38 J/m² for this one", "LiC ends, before relaxing and in one cell of its face, in Li, C₂ at 0.7 Å, Li at 1.4 Å, Li at 3.0 Å", "MoO₂ ends, before relaxing and in one cell of its face, in O, Mo at 1.1 Å, O at 2.1 Å, O at 2.5 Å"], "other_endings": [], "bonding": "shortest distance across 1.99 Å (O–Li, the film's atom first); contacts within 1.17 times their covalent radii and 0.7 Å of both atoms' shortest: O–Li 3.2 per nm² at 1.99–2.09 Å", "structure": {"cell_A": [[-5.772, -7.701, 0.0], [6.264, -7.701, 0.0], [0.0, 0.0, 48.0]], "symbols": "Li C C Li Li C C Li Li C C Li Li C C Li Li C C Li Li C C Li Li C C Li Li C C Li Li C C Li Li C C Li Li C C Li Li C C Li Li C C Li Li C C Li Li C C Li Li C C Li Li C C Li Li C C Li Li C C Li Li C C Li Li C C Li Li C C Li Li C C Li Li C C Li Li C C Li Li C C Li Li C C Li Li C C Li Li C C Li Li C C Li Li C C Li Li C C Li Li C C Li Li C C Li Li C C Li Li C C Li Li C C Li Li C C Li Li C C Li Li C C Li Li C C Li Li C C Li O Mo O O Mo O O Mo O O Mo O O Mo O O Mo O O Mo O O Mo O O Mo O O Mo O O Mo O O Mo O O Mo O O Mo O O Mo O O Mo O O Mo O O Mo O O Mo O O Mo O O Mo O O Mo O O Mo O O Mo O O Mo O O Mo O O Mo O O Mo O O Mo O O Mo O O Mo O O Mo O O Mo O O Mo O O Mo O", "substrate_atoms": 168, "positions_from_the_learned_potential_A": [[-0.16, -8.9, 7.22], [1.14, -10.65, 7.74], [1.89, -9.65, 7.74], [3.21, -11.42, 8.46], [1.37, -10.05, 10.0], [1.59, -7.98, 10.73], [-0.55, -10.83, 10.73], [-0.32, -8.78, 11.44], [2.97, -11.24, 12.98], [-0.82, -9.19, 13.69], [-0.07, -8.18, 13.69], [1.27, -9.98, 14.4], [-0.57, -8.59, 15.95], [0.78, -10.38, 16.66], [1.53, -9.38, 16.66], [2.87, -11.17, 17.37], [1.03, -9.79, 18.93], [1.25, -7.73, 19.64], [-0.89, -10.58, 19.64], [-0.67, -8.52, 20.35], [2.63, -11.0, 21.93], [-1.14, -8.94, 22.59], [-0.41, -7.94, 22.6], [0.95, -9.74, 23.41], [-0.87, -8.34, 24.96], [0.47, -10.13, 25.61], [1.18, -9.11, 25.68], [2.55, -10.91, 26.52], [-1.28, -5.05, 7.22], [0.01, -6.8, 7.74], [0.76, -5.8, 7.74], [2.09, -7.57, 8.46], [0.24, -6.2, 10.0], [0.46, -4.13, 10.73], [-1.67, -6.98, 10.73], [-1.45, -4.92, 11.44], [1.84, -7.39, 12.98], [-1.95, -5.33, 13.69], [-1.2, -4.33, 13.69], [0.15, -6.12, 14.4], [-1.7, -4.74, 15.95], [-0.35, -6.53, 16.66], [0.4, -5.53, 16.66], [1.75, -7.32, 17.37], [-0.1, -5.94, 18.93], [0.12, -3.88, 19.64], [-2.01, -6.73, 19.64], [-1.79, -4.67, 20.35], [1.49, -7.14, 21.92], [-2.29, -5.08, 22.6], [-1.55, -4.08, 22.57], [-0.2, -5.87, 23.39], [-2.04, -4.49, 24.96], [-0.68, -6.26, 25.58], [0.03, -5.23, 25.61], [1.38, -6.98, 26.37], [3.85, -8.9, 7.22], [-1.11, -2.95, 7.74], [-0.36, -1.95, 7.74], [0.96, -3.72, 8.46], [-0.88, -2.35, 10.0], [5.6, -7.98, 10.73], [3.47, -10.83, 10.73], [3.69, -8.78, 11.44], [0.72, -3.54, 12.98], [3.19, -9.19, 13.69], [3.94, -8.18, 13.69], [-0.98, -2.27, 14.4], [3.44, -8.59, 15.95], [-1.48, -2.68, 16.66], [-0.73, -1.68, 16.66], [0.62, -3.47, 17.37], [-1.23, -2.09, 18.93], [5.26, -7.73, 19.64], [3.13, -10.58, 19.64], [3.35, -8.52, 20.35], [0.37, -3.3, 21.91], [2.83, -8.92, 22.59], [3.59, -7.93, 22.56], [-1.33, -2.01, 23.32], [3.06, -8.35, 24.93], [4.42, -10.09, 25.5], [5.16, -9.1, 25.47], [0.16, -3.11, 26.33], [2.73, -5.05, 7.22], [4.03, -6.8, 7.74], [-1.0, -13.5, 7.74], [6.1, -7.57, 8.46], [4.26, -6.2, 10.0], [-1.3, -11.83, 10.73], [2.34, -6.98, 10.73], [2.56, -4.92, 11.44], [5.85, -7.39, 12.98], [2.06, -5.33, 13.69], [2.81, -4.33, 13.69], [4.16, -6.12, 14.4], [2.31, -4.74, 15.95], [3.66, -6.53, 16.66], [4.41, -5.53, 16.66], [5.76, -7.32, 17.37], [3.91, -5.94, 18.93], [-1.64, -11.58, 19.64], [2.0, -6.73, 19.64], [2.22, -4.67, 20.35], [5.52, -7.16, 21.91], [1.71, -5.07, 22.59], [2.47, -4.08, 22.58], [3.82, -5.86, 23.32], [1.94, -4.5, 24.94], [3.32, -6.25, 25.49], [4.09, -5.27, 25.48], [5.37, -7.02, 26.02], [-4.17, -8.9, 7.22], [-2.87, -10.65, 7.74], [-2.12, -9.65, 7.74], [-0.8, -11.42, 8.46], [-2.64, -10.05, 10.0], [-2.42, -7.98, 10.73], [1.21, -3.13, 10.73], [-4.33, -8.78, 11.44], [-1.04, -11.24, 12.98], [0.94, -1.48, 13.69], [-4.08, -8.18, 13.69], [-2.74, -9.98, 14.4], [-4.58, -8.59, 15.95], [-3.24, -10.38, 16.66], [-2.49, -9.38, 16.66], [-1.14, -11.17, 17.37], [-2.98, -9.79, 18.93], [-2.76, -7.73, 19.64], [0.87, -2.88, 19.64], [-4.68, -8.52, 20.35], [-1.36, -11.01, 21.92], [0.6, -1.23, 22.57], [-4.4, -7.95, 22.59], [-3.05, -9.73, 23.36], [-4.86, -8.39, 24.91], [-3.59, -10.14, 25.59], [-2.79, -9.18, 25.56], [-1.5, -10.92, 26.17], [0.97, -12.75, 7.22], [-4.0, -6.8, 7.74], [-3.25, -5.8, 7.74], [-1.92, -7.57, 8.46], [-3.77, -6.2, 10.0], [2.72, -11.83, 10.73], [0.58, -14.69, 10.73], [0.8, -12.63, 11.44], [-2.17, -7.39, 12.98], [0.3, -13.04, 13.69], [1.05, -12.03, 13.69], [-3.86, -6.12, 14.4], [0.55, -12.44, 15.95], [-4.36, -6.53, 16.66], [-3.61, -5.53, 16.66], [-2.26, -7.32, 17.37], [-4.11, -5.94, 18.93], [2.37, -11.58, 19.64], [0.24, -14.43, 19.64], [0.46, -12.37, 20.35], [-2.49, -7.15, 21.92], [-0.01, -12.79, 22.58], [0.73, -11.79, 22.61], [-4.17, -5.9, 23.39], [0.32, -12.2, 24.97], [-4.66, -6.32, 25.58], [-3.9, -5.33, 25.66], [-2.54, -7.16, 26.49], [-0.44, -2.79, 40.78], [-1.78, -3.16, 39.48], [0.89, -5.96, 38.61], [-1.28, -4.37, 38.17], [0.41, -4.77, 37.04], [-0.45, -6.3, 36.04], [-0.11, -3.54, 35.68], [-1.79, -3.14, 34.6], [0.91, -6.04, 33.58], [-1.3, -4.32, 33.2], [0.3, -4.87, 32.18], [-0.41, -6.4, 31.04], [-0.06, -3.72, 30.59], [-1.69, -3.11, 29.67], [1.31, -6.81, 28.36], [1.42, -7.19, 40.78], [0.08, -7.56, 39.48], [2.76, -10.36, 38.61], [0.58, -8.77, 38.17], [2.27, -9.17, 37.04], [1.41, -10.7, 36.04], [1.75, -7.94, 35.68], [0.07, -7.54, 34.6], [2.79, -10.43, 33.54], [0.61, -8.8, 33.09], [2.38, -9.18, 32.16], [1.39, -10.74, 31.1], [1.83, -8.1, 30.54], [0.09, -7.58, 29.68], [3.01, -11.02, 28.51], [-3.66, -9.39, 40.78], [0.76, -2.06, 39.48], [3.44, -4.86, 38.61], [1.27, -3.27, 38.17], [2.95, -3.67, 37.04], [2.1, -5.2, 36.04], [-3.34, -10.14, 35.68], [0.76, -2.04, 34.6], [3.49, -4.9, 33.56], [1.3, -3.32, 33.09], [-2.69, -11.34, 32.16], [2.07, -5.18, 31.13], [-3.28, -10.19, 30.54], [0.7, -2.1, 29.71], [3.68, -5.45, 28.6], [3.97, -6.09, 40.78], [2.62, -6.46, 39.48], [-0.97, -1.56, 38.61], [3.13, -7.67, 38.17], [4.81, -8.07, 37.04], [3.96, -9.6, 36.04], [4.29, -6.84, 35.68], [2.62, -6.44, 34.6], [-0.92, -1.62, 33.57], [3.11, -7.65, 33.16], [4.82, -8.1, 32.14], [4.03, -9.63, 30.99], [4.3, -6.91, 30.54], [2.52, -6.4, 29.8], [-0.46, -2.6, 28.26], [3.28, -11.59, 40.78], [1.94, -11.96, 39.48], [-1.65, -7.06, 38.61], [-3.82, -5.47, 38.17], [-2.14, -5.87, 37.04], [-2.99, -7.4, 36.04], [-2.66, -4.64, 35.68], [1.93, -11.94, 34.6], [-1.59, -7.1, 33.57], [-3.81, -5.53, 33.09], [-2.01, -5.84, 32.17], [-2.96, -7.36, 31.15], [-2.6, -4.67, 30.55], [1.85, -11.95, 29.78], [-1.4, -7.77, 28.38], [-1.12, -8.29, 40.78], [-2.47, -8.66, 39.48], [0.21, -11.46, 38.61], [-1.96, -9.87, 38.17], [-0.28, -10.27, 37.04], [-1.13, -11.8, 36.04], [-0.8, -9.04, 35.68], [-2.47, -8.64, 34.6], [0.23, -11.52, 33.57], [-1.99, -9.81, 33.18], [-0.37, -10.35, 32.17], [-1.07, -11.88, 31.06], [-0.72, -9.21, 30.48], [-2.43, -8.5, 29.81], [0.59, -12.27, 28.34], [0.74, -12.69, 40.78], [-0.61, -13.06, 39.48], [-4.19, -8.16, 38.61], [-0.1, -14.27, 38.17], [-4.68, -6.97, 37.04], [0.24, -0.8, 36.04], [1.06, -13.44, 35.68], [-0.61, -13.04, 34.6], [-4.18, -8.24, 33.56], [-0.13, -14.25, 33.16], [-4.78, -7.08, 32.19], [0.21, -0.89, 31.03], [1.17, -13.63, 30.55], [-0.51, -13.01, 29.72], [-3.92, -8.69, 28.62]], "relaxed_positions_A": [[-0.16, -8.9, 7.22], [1.14, -10.65, 7.74], [1.89, -9.65, 7.74], [3.21, -11.42, 8.46], [1.37, -10.05, 10.0], [1.59, -7.98, 10.73], [-0.55, -10.83, 10.73], [-0.32, -8.78, 11.44], [2.97, -11.24, 12.98], [-0.82, -9.19, 13.69], [-0.07, -8.18, 13.69], [1.27, -9.98, 14.4], [-0.57, -8.59, 15.95], [0.78, -10.38, 16.66], [1.53, -9.38, 16.66], [2.87, -11.17, 17.37], [1.03, -9.79, 18.93], [1.25, -7.73, 19.64], [-0.89, -10.58, 19.64], [-0.67, -8.52, 20.35], [2.62, -10.99, 21.9], [-1.15, -8.95, 22.63], [-0.41, -7.94, 22.62], [0.94, -9.74, 23.36], [-0.89, -8.36, 24.9], [0.44, -10.14, 25.67], [1.18, -9.13, 25.68], [2.56, -10.92, 26.28], [-1.28, -5.05, 7.22], [0.01, -6.8, 7.74], [0.76, -5.8, 7.74], [2.09, -7.57, 8.46], [0.24, -6.2, 10.0], [0.46, -4.13, 10.73], [-1.67, -6.98, 10.73], [-1.45, -4.92, 11.44], [1.84, -7.39, 12.98], [-1.95, -5.33, 13.69], [-1.2, -4.33, 13.69], [0.15, -6.12, 14.4], [-1.7, -4.74, 15.95], [-0.35, -6.53, 16.66], [0.4, -5.53, 16.66], [1.75, -7.32, 17.37], [-0.1, -5.94, 18.93], [0.12, -3.88, 19.64], [-2.01, -6.73, 19.64], [-1.79, -4.67, 20.35], [1.49, -7.14, 21.9], [-2.29, -5.09, 22.6], [-1.54, -4.09, 22.58], [-0.2, -5.88, 23.33], [-2.05, -4.5, 24.85], [-0.69, -6.29, 25.56], [0.02, -5.25, 25.62], [1.36, -7.02, 26.18], [3.85, -8.9, 7.22], [-1.11, -2.95, 7.74], [-0.36, -1.95, 7.74], [0.96, -3.72, 8.46], [-0.88, -2.35, 10.0], [5.6, -7.98, 10.73], [3.47, -10.83, 10.73], [3.69, -8.78, 11.44], [0.72, -3.54, 12.98], [3.19, -9.19, 13.69], [3.94, -8.18, 13.69], [-0.98, -2.27, 14.4], [3.44, -8.59, 15.95], [-1.48, -2.68, 16.66], [-0.73, -1.68, 16.66], [0.62, -3.47, 17.37], [-1.23, -2.09, 18.93], [5.26, -7.73, 19.64], [3.13, -10.58, 19.64], [3.35, -8.52, 20.35], [0.38, -3.3, 21.9], [2.83, -8.92, 22.61], [3.59, -7.93, 22.59], [-1.33, -2.02, 23.26], [3.07, -8.36, 24.88], [4.43, -10.12, 25.47], [5.17, -9.11, 25.47], [0.14, -3.17, 26.19], [2.73, -5.05, 7.22], [4.03, -6.8, 7.74], [-1.0, -13.5, 7.74], [6.1, -7.57, 8.46], [4.26, -6.2, 10.0], [-1.3, -11.83, 10.73], [2.34, -6.98, 10.73], [2.56, -4.92, 11.44], [5.85, -7.39, 12.98], [2.06, -5.33, 13.69], [2.81, -4.33, 13.69], [4.16, -6.12, 14.4], [2.31, -4.74, 15.95], [3.66, -6.53, 16.66], [4.41, -5.53, 16.66], [5.76, -7.32, 17.37], [3.91, -5.94, 18.93], [-1.64, -11.58, 19.64], [2.0, -6.73, 19.64], [2.22, -4.67, 20.35], [5.52, -7.14, 21.9], [1.72, -5.08, 22.63], [2.47, -4.08, 22.65], [3.82, -5.87, 23.32], [1.95, -4.5, 24.94], [3.34, -6.3, 25.6], [4.11, -5.31, 25.6], [5.42, -7.07, 25.87], [-4.17, -8.9, 7.22], [-2.87, -10.65, 7.74], [-2.12, -9.65, 7.74], [-0.8, -11.42, 8.46], [-2.64, -10.05, 10.0], [-2.42, -7.98, 10.73], [1.21, -3.13, 10.73], [-4.33, -8.78, 11.44], [-1.04, -11.24, 12.98], [0.94, -1.48, 13.69], [-4.08, -8.18, 13.69], [-2.74, -9.98, 14.4], [-4.58, -8.59, 15.95], [-3.24, -10.38, 16.66], [-2.49, -9.38, 16.66], [-1.14, -11.17, 17.37], [-2.98, -9.79, 18.93], [-2.76, -7.73, 19.64], [0.87, -2.88, 19.64], [-4.68, -8.52, 20.35], [-1.38, -11.0, 21.91], [0.61, -1.25, 22.6], [-4.4, -7.95, 22.62], [-3.05, -9.73, 23.34], [-4.86, -8.4, 24.88], [-3.61, -10.15, 25.76], [-2.8, -9.2, 25.63], [-1.49, -10.94, 26.1], [0.97, -12.75, 7.22], [-4.0, -6.8, 7.74], [-3.25, -5.8, 7.74], [-1.92, -7.57, 8.46], [-3.77, -6.2, 10.0], [2.72, -11.83, 10.73], [0.58, -14.69, 10.73], [0.8, -12.63, 11.44], [-2.17, -7.39, 12.98], [0.3, -13.04, 13.69], [1.05, -12.03, 13.69], [-3.86, -6.12, 14.4], [0.55, -12.44, 15.95], [-4.36, -6.53, 16.66], [-3.61, -5.53, 16.66], [-2.26, -7.32, 17.37], [-4.11, -5.94, 18.93], [2.37, -11.58, 19.64], [0.24, -14.43, 19.64], [0.46, -12.37, 20.35], [-2.5, -7.15, 21.9], [-0.02, -12.8, 22.63], [0.72, -11.79, 22.64], [-4.18, -5.9, 23.34], [0.3, -12.21, 24.93], [-4.65, -6.33, 25.6], [-3.89, -5.34, 25.62], [-2.56, -7.12, 26.25], [-0.5, -2.67, 40.55], [-1.84, -3.04, 39.25], [0.84, -5.84, 38.38], [-1.34, -4.25, 37.94], [0.35, -4.65, 36.81], [-0.51, -6.18, 35.81], [-0.17, -3.42, 35.45], [-1.85, -3.02, 34.37], [0.85, -5.91, 33.36], [-1.35, -4.21, 32.97], [0.22, -4.76, 31.93], [-0.47, -6.31, 30.83], [-0.12, -3.64, 30.32], [-1.81, -3.06, 29.48], [1.3, -6.72, 28.15], [1.36, -7.07, 40.55], [0.02, -7.44, 39.25], [2.7, -10.24, 38.38], [0.52, -8.65, 37.94], [2.21, -9.05, 36.81], [1.35, -10.58, 35.81], [1.69, -7.82, 35.45], [0.02, -7.42, 34.37], [2.74, -10.29, 33.32], [0.54, -8.69, 32.87], [2.31, -9.05, 31.91], [1.4, -10.59, 30.86], [1.78, -7.95, 30.35], [0.05, -7.5, 29.49], [2.99, -11.0, 28.23], [-3.72, -9.27, 40.55], [0.7, -1.94, 39.25], [3.38, -4.74, 38.38], [1.21, -3.15, 37.94], [2.89, -3.55, 36.81], [2.04, -5.08, 35.81], [-3.4, -10.02, 35.45], [0.7, -1.92, 34.37], [3.43, -4.77, 33.34], [1.24, -3.18, 32.84], [-2.73, -11.24, 31.9], [2.0, -5.1, 30.96], [-3.31, -10.08, 30.23], [0.64, -1.97, 29.41], [3.44, -4.87, 28.65], [3.91, -5.97, 40.55], [2.56, -6.34, 39.25], [-1.02, -1.44, 38.38], [3.07, -7.55, 37.94], [4.75, -7.95, 36.81], [3.9, -9.48, 35.81], [4.23, -6.72, 35.45], [2.56, -6.32, 34.37], [-0.99, -1.49, 33.33], [3.08, -7.52, 32.92], [4.78, -7.97, 31.88], [3.92, -9.55, 30.76], [4.24, -6.8, 30.17], [2.43, -6.23, 29.52], [-0.49, -2.54, 28.08], [3.22, -11.47, 40.55], [1.88, -11.84, 39.25], [-1.71, -6.94, 38.38], [-3.88, -5.35, 37.94], [-2.19, -5.75, 36.81], [-3.05, -7.28, 35.81], [-2.72, -4.52, 35.45], [1.88, -11.82, 34.37], [-1.65, -6.98, 33.36], [-3.88, -5.4, 32.86], [-2.05, -5.74, 31.95], [-3.0, -7.28, 30.96], [-2.64, -4.63, 30.36], [1.87, -11.84, 29.58], [-1.42, -7.77, 28.16], [-1.18, -8.17, 40.55], [-2.53, -8.54, 39.25], [0.15, -11.34, 38.38], [-2.02, -9.75, 37.94], [-0.33, -10.15, 36.81], [-1.19, -11.68, 35.81], [-0.85, -8.92, 35.45], [-2.53, -8.52, 34.37], [0.18, -11.39, 33.36], [-2.04, -9.71, 32.94], [-0.43, -10.25, 31.93], [-1.08, -11.82, 30.88], [-0.78, -9.11, 30.3], [-2.48, -8.38, 29.55], [0.57, -12.23, 28.13], [0.68, -12.57, 40.55], [-0.67, -12.94, 39.25], [-4.25, -8.04, 38.38], [-0.16, -14.15, 37.94], [-4.74, -6.85, 36.81], [0.18, -0.68, 35.81], [1.01, -13.33, 35.45], [-0.67, -12.92, 34.37], [-4.24, -8.11, 33.33], [-0.18, -14.12, 32.91], [-4.85, -6.98, 31.91], [0.15, -0.84, 30.84], [1.09, -13.52, 30.3], [-0.59, -12.84, 29.39], [-4.15, -8.24, 28.63]], "largest_force_eV_per_A": 0.098}, "run_times": ["structure search with the learned potential PET-MAD and D3 (273 atoms): 1,095 s on 16 vCPUs (AMD EPYC).", "r²SCAN+rVV10 potentials and edges of a bulk crystal in our DFT code (4 atoms): 5 s on 16 vCPUs (AMD EPYC).", "HSE06 band edges of a bulk crystal in our DFT code (4 atoms): 4 s on 16 vCPUs (AMD EPYC).", "r²SCAN+rVV10 relaxation of a slab in our DFT code, 5 runs (105 to 273 atoms): 127 to 2,077 s each on 16 vCPUs (Intel Xeon).", "r²SCAN+rVV10 single point of a slab in our DFT code (273 atoms): 314 s on 60 vCPUs (Intel Xeon).", "r²SCAN+rVV10 single point of a slab in our DFT code, 2 runs (105 to 168 atoms): 170 to 231 s each on 16 vCPUs (Intel Xeon)."]}